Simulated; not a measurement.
{"material": "I4/mmm Ba₂ZnN₂(110) on I-42d AgInS₂(101)", "family": "junctions of semiconductors and insulators", "design": {"substrate": "AgInS2", "film": "Ba2ZnN2", "fit": 1}, "method": "One abrupt interface between two stoichiometric slabs in vacuum, at 0 K, with the film strained to the substrate. Indices are on the axes of each space group's standard setting. Each crystal was relaxed beforehand in r²SCAN+rVV10 in VASP. The learned potential PET-MAD ranked its faces and endings, and with D3 chose the arrangement, and but for magnetic metals and some other magnets set the film's thinning and inner displacements and each slab's far face, which DFT holds as they are. r²SCAN+rVV10 in our DFT code (PAW, 480 eV, dipole correction) relaxed up to 6 Å on each side of the interface, and the same atoms of each slab alone, for up to three pairs of endings. The values are those of the pair with the highest work of separation less the cost of its two cuts, which is the potential's less what the bare slabs gain in DFT. Band edges are those of the unstrained bulk crystals in HSE06, plus any spin–orbit shift from r²SCAN in VASP, lined up by the atoms' potentials in each slab's middle, and followed to the interface along any field there.", "check_against_measurements": {"summary": "The valence offsets were compared with published measurements on 103 pairs, whatever face was measured, and the conduction offsets on 40, many of them derived from measured gaps. They were 0.91 and 0.93 eV off (root mean square). Half of the valence offsets were within 0.38 eV, but 19 missed by over 1 eV, and the worst by 3.9 eV. Sorted afterwards, those with a face that is said to be made neutral by a partly filled plane, or with a warning of a field, did no better than predicting no change, and those with a gap of over 6 eV were about 1.2 eV off. The work and the dipole are unchecked. About a fifth of the library was added after this comparison: most of its magnets, ordered alloys and semimetals, every crystal of over 24 atoms, and those with Pr, Nd or a noble gas.", "properties": {"valence offset": {"bar": "missed, with a mean error in a change of 0.92 eV, against a bar of 0.35 and 1.76 for predicting no change", "least_change_taken_as_resolved": "0.95 eV"}, "conduction offset": {"bar": "missed, with a mean error in a change of 0.70 eV, against a bar of 0.35 and 1.42 for predicting no change", "least_change_taken_as_resolved": "0.95 eV"}}}, "known_limit": "Our DFT code often warns that a k-mesh, which is shifted off Γ, lacks the crystal's symmetry. For 107 bulk crystals with that warning, the HSE06 gaps were within 0.1 eV of VASP's. Its effect on the slabs is untested.", "warnings": ["Nothing tests how far the two crystals would react in time, or whether this interface could be grown. Other faces, endings or oxygen contents can give very different values."], "substrate": {"formula": "AgInS2", "space_group": "I-42d", "lattice_lengths_A": [5.877, 5.877, 11.228], "face": "(101)", "cells_in_the_ending": 1, "outer_planes_before_relaxing": "S, In at 0.6 Å, S at 1.2 Å, In at 1.9 Å", "on_the_relaxed_bare_face": "each element's outermost atom lies at a depth of 0.0 Å for S, 1.2 Å for In and 3.0 Å for Ag", "hse06_gap_eV": 1.45, "r2scan_rvv10_gap_without_spin_orbit_coupling_eV": 0.78, "spin_orbit_coupling_included": true, "bare_ionisation_energy_eV": 6.42, "bare_electron_affinity_eV": 4.97}, "film": {"formula": "Ba2ZnN2", "space_group": "I4/mmm", "lattice_lengths_A": [4.146, 4.146, 12.914], "face": "(110)", "cells_in_the_ending": 1, "outer_planes_before_relaxing": "Ba₂ZnN₂, Ba₂ZnN₂ at 2.9 Å", "on_the_relaxed_bare_face": "each element's outermost atom lies at a depth of 0.0 Å for Ba, 0.0 Å for Zn and 0.1 Å for N", "note": "The lattice lengths are the unstrained crystal's, and the bare levels the strained film's.", "hse06_gap_eV": 1.18, "r2scan_rvv10_gap_without_spin_orbit_coupling_eV": 0.67, "spin_orbit_coupling_included": true, "bare_ionisation_energy_eV": 3.25, "bare_electron_affinity_eV": 2.06}, "fit": "1 cell of Ba₂ZnN₂(110) on 1 of AgInS₂(101), with [1-10] along [010], in 37.2 Å² and 80 atoms; the film is strained by +0.2% and −1.9% in the plane and +1.0% along its normal", "values": {"valence_offset_eV": 0.44, "conduction_offset_eV": 0.17, "work_of_separation_J_per_m2": 1.38, "shortest_distance_across_A": 2.14, "interface_dipole_eV": -2.74, "alignment": "staggered (type II), with the lower conduction edge in AgInS₂ and the higher valence edge in Ba₂ZnN₂"}, "standard_errors": {}, "definitions": {"valence_offset_eV": "The film's valence edge less the substrate's.", "conduction_offset_eV": "The film's conduction edge less the substrate's.", "work_of_separation_J_per_m2": "The energy to part the interface into two relaxed slabs, with the film still strained.", "shortest_distance_across_A": "The shortest distance between an atom of the substrate and one of the film.", "interface_dipole_eV": "How far joining raises the film's levels against the substrate's, from where a common vacuum level puts them."}, "search": ["the learned potential PET-MAD, with D3's dispersion, relaxed 32 placings of 2 pairs of endings, and has a work of separation of 1.37 J/m² for this one", "AgInS₂ ends, before relaxing and in one cell of its face, in S, In at 0.6 Å, S at 1.2 Å, In at 1.9 Å", "Ba₂ZnN₂ ends, before relaxing and in one cell of its face, in Ba₂ZnN₂, Ba₂ZnN₂ at 2.9 Å"], "other_endings": ["in the same DFT with AgInS₂ ending in Ag, S at 0.7 Å, Ag at 1.3 Å, S at 2.0 Å, which ranks 0.15 J/m² behind: valence offset +0.68 eV, conduction offset +0.41 eV, dipole −2.34 eV and work of separation 1.23 J/m², with a bare ionisation energy of 6.26 eV for AgInS₂ and N–Ag nearest across (its joined cell's furthest atom, of Ag, moved 0.96 Å)"], "bonding": "shortest distance across 2.14 Å (N–In, the film's atom first); contacts within 1.17 times their covalent radii and 0.7 Å of both atoms' shortest: N–In 2.7 per nm² at 2.14 Å, Ba–S 10.7 per nm² at 3.07–3.62 Å", "structure": {"cell_A": [[5.877, 0.0, 0.0], [2.938, 6.336, 0.0], [0.0, 0.0, 61.44]], "symbols": "Ag S Ag S In S In S Ag S Ag S In S In S Ag S Ag S In S In S Ag S Ag S In S In S Ag S Ag S In S In S Ba Ba Zn N N Ba Ba Zn N N Ba Ba Zn N N Ba Ba Zn N N Ba Ba Zn N N Ba Ba Zn N N Ba Ba Zn N N Ba Ba Zn N N", "substrate_atoms": 40, "positions_from_the_learned_potential_A": [[3.04, 5.9, 7.52], [1.86, 1.02, 6.91], [6.17, 2.36, 8.26], [7.2, 4.72, 8.64], [2.85, 0.43, 9.04], [4.29, 2.31, 9.85], [2.94, 4.29, 10.49], [4.43, 6.17, 11.06], [5.88, 1.77, 11.77], [7.41, 3.7, 12.42], [5.88, 5.62, 13.08], [4.41, 1.24, 13.78], [2.94, 3.13, 14.38], [4.35, 5.06, 15.03], [5.88, 0.65, 15.68], [1.47, 2.54, 16.28], [5.88, 4.5, 16.98], [4.47, 0.09, 17.63], [2.94, 2.01, 18.28], [4.41, 3.96, 18.99], [2.94, 5.86, 19.58], [1.41, 1.45, 20.24], [5.88, 3.37, 20.89], [7.35, 5.27, 21.48], [2.94, 0.89, 22.19], [4.47, 2.81, 22.84], [2.94, 4.74, 23.49], [1.47, 0.35, 24.19], [5.88, 2.25, 24.79], [7.29, 4.17, 25.44], [5.88, 6.1, 26.09], [4.45, 1.61, 26.72], [3.0, 3.6, 27.34], [4.44, 5.58, 28.03], [5.66, 1.01, 28.9], [1.45, 2.94, 29.29], [5.92, 4.89, 29.85], [4.25, 0.42, 30.89], [2.73, 2.38, 31.32], [4.44, 4.21, 31.67], [5.37, 0.01, 54.53], [2.43, 2.28, 54.53], [5.36, 4.31, 54.51], [5.36, 2.5, 54.39], [5.36, 6.11, 54.39], [5.37, 6.26, 51.6], [5.37, 2.36, 51.6], [2.43, 4.31, 51.68], [2.43, 2.5, 51.69], [8.3, 6.12, 51.69], [8.31, 6.28, 48.66], [2.43, 2.34, 48.66], [5.37, 4.31, 48.66], [5.37, 2.5, 48.66], [5.37, 6.11, 48.66], [5.37, 6.28, 45.7], [5.37, 2.34, 45.7], [2.43, 4.31, 45.7], [2.43, 2.5, 45.7], [8.31, 6.11, 45.7], [8.31, 6.28, 42.74], [2.43, 2.34, 42.74], [5.37, 4.31, 42.74], [5.37, 2.5, 42.74], [5.37, 6.11, 42.74], [5.37, 6.28, 39.78], [5.37, 2.34, 39.78], [2.43, 4.31, 39.78], [2.43, 2.5, 39.78], [8.31, 6.11, 39.78], [8.32, 6.29, 36.9], [2.45, 2.37, 36.79], [5.37, 4.36, 36.77], [5.35, 2.56, 36.57], [5.37, 6.18, 36.9], [5.46, 6.0, 33.93], [5.43, 1.92, 33.71], [2.4, 4.08, 33.79], [2.27, 2.26, 33.39], [8.22, 5.76, 34.41]], "relaxed_positions_A": [[3.04, 5.9, 7.52], [1.86, 1.02, 6.91], [6.17, 2.36, 8.26], [7.2, 4.72, 8.64], [2.85, 0.43, 9.04], [4.29, 2.31, 9.85], [2.94, 4.29, 10.49], [4.43, 6.17, 11.06], [5.88, 1.77, 11.77], [7.41, 3.7, 12.42], [5.88, 5.62, 13.08], [4.41, 1.24, 13.78], [2.94, 3.13, 14.38], [4.35, 5.06, 15.03], [5.88, 0.65, 15.68], [1.47, 2.54, 16.28], [5.88, 4.5, 16.98], [4.47, 0.09, 17.63], [2.94, 2.01, 18.28], [4.41, 3.96, 18.99], [2.94, 5.86, 19.58], [1.41, 1.45, 20.24], [5.88, 3.37, 20.89], [7.35, 5.27, 21.48], [2.94, 0.89, 22.19], [4.47, 2.81, 22.84], [2.94, 4.74, 23.49], [1.47, 0.35, 24.19], [5.88, 2.25, 24.79], [7.29, 4.17, 25.44], [5.88, 6.1, 26.09], [4.45, 1.61, 26.71], [3.02, 3.6, 27.35], [4.45, 5.58, 28.03], [5.68, 1.02, 28.89], [1.46, 2.95, 29.28], [5.94, 4.89, 29.86], [4.26, 0.44, 30.88], [2.72, 2.39, 31.32], [4.44, 4.21, 31.67], [5.37, -0.04, 54.55], [2.43, 2.23, 54.54], [5.36, 4.26, 54.52], [5.35, 2.45, 54.4], [5.35, 6.07, 54.4], [5.36, 6.21, 51.61], [5.36, 2.32, 51.61], [2.42, 4.26, 51.69], [2.42, 2.45, 51.7], [8.3, 6.07, 51.7], [8.31, 6.24, 48.67], [2.43, 2.29, 48.67], [5.37, 4.26, 48.67], [5.37, 2.46, 48.67], [5.37, 6.07, 48.67], [5.37, 6.24, 45.71], [5.37, 2.29, 45.71], [2.43, 4.26, 45.71], [2.43, 2.46, 45.71], [8.31, 6.07, 45.71], [8.31, 6.24, 42.75], [2.43, 2.29, 42.75], [5.37, 4.26, 42.75], [5.37, 2.46, 42.75], [5.37, 6.07, 42.75], [5.37, 6.24, 39.79], [5.37, 2.29, 39.79], [2.43, 4.26, 39.79], [2.43, 2.46, 39.79], [8.31, 6.07, 39.79], [8.32, 6.27, 36.92], [2.43, 2.38, 36.79], [5.37, 4.35, 36.79], [5.35, 2.56, 36.59], [5.36, 6.17, 36.9], [5.44, 6.0, 33.95], [5.42, 1.93, 33.71], [2.38, 4.09, 33.79], [2.25, 2.27, 33.4], [8.23, 5.77, 34.41]], "largest_force_eV_per_A": 0.021}, "run_times": ["structure search with the learned potential PET-MAD and D3 (80 atoms): 118 s on 16 vCPUs (Intel Xeon).", "r²SCAN+rVV10 potentials and edges of a bulk crystal in our DFT code, 2 runs (5 to 8 atoms): 5 to 7 s each on 16 vCPUs (AMD EPYC).", "HSE06 band edges of a bulk crystal in our DFT code, 2 runs (5 to 8 atoms): 9 to 20 s each on 16 vCPUs (AMD EPYC, Intel Xeon).", "r²SCAN+rVV10 relaxation of a slab in our DFT code, 5 runs (40 to 80 atoms): 24 to 314 s each on 16 vCPUs (AMD EPYC, Intel Xeon).", "r²SCAN+rVV10 single point of a slab in our DFT code, 5 runs (40 to 80 atoms): 18 to 254 s each on 16 vCPUs (AMD EPYC, Intel Xeon)."]}